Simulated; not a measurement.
{"property": "local vibrational modes of a defect", "host": "monoclinic HfO₂", "formula": "HfO2", "defect": "an interstitial F paired with an interstitial H", "symbol": "F_i–H_i", "charge": "0", "space_group_of_the_host": "P2_1/c", "series": ["Local modes of an interstitial H paired with another defect, in monoclinic HfO₂", "Local modes of F_i–H_i in monoclinic HfO₂, by charge", "Local modes of F_i–H_i(0) across hosts"], "method": "Every value is calculated by DFT, and not measured, in the plane-wave PAW program VASP 6.6.1, and is in the meta-GGA r²SCAN unless it's under another method's name. The cell has 96 sites, on the lattice of r²SCAN in our DFT code, with one mean-value k-point, a cutoff of 500 eV and the PAW files F_GW_new, H_GW, Hf_sv_GW and O_GW_new. Each run began with a rough one in PBEsol. The form and spin that it starts from were the lowest at this charge in HSE06, in a search of many sites, shapes and spins in our DFT code, on an earlier build, in which this charge is stable for some Fermi levels. That leaves out states whose carrier spreads into the host's bands. Such a search misses a lower form in about 4% of cases. r²SCAN relaxed that start, and moved each light atom (H#1 and F#2) by ±0.02 Å along three axes. The other force constants began as the perfect supercell's in r²SCAN, with guessed springs for new bonds. Those that a local mode needs were then calculated, by further moves along it, until at least 95% of it lay along calculated moves. That analysis is by our own code. To compare methods, the screened hybrid HSE06 and the GGAs PBEsol and RPBE were each set to relax the defect in that cell, and to move it there along the highest of those modes, up to three (only the highest of a degenerate set), allowing for a small change in their shape. All keep that one lattice. Each method's own would change its values. A stretch's anharmonic levels solve Schrödinger's equation on r²SCAN's curve along that mode alone. That leaves out its coupling to bends, rotation and the neighbours' own motion, which matters most for H between two atoms or in a strong hydrogen bond. There is no dispersion term, spin–orbit coupling, temperature or zero-point expansion of the lattice.", "lab_check": "For modes of H, r²SCAN passed a check against 43 measured lines, mostly stretches, in Si, Ge, III–V and II–VI compounds and oxides. Taking the anharmonic fundamental where one is given, it was 3.3% off on average and 12% at worst, and its changes between defects in one host were 15% off, with the right sign in all 61 that were over 3%. Ten of those stretches have only a harmonic value, which was 5% too high on average. With the same anharmonic shifts, HSE06 was about 4% off (mostly too high), PBEsol 6% (mostly too low) and RPBE 3%. For modes of heavier atoms, r²SCAN passed a check against 45 measured lines in semiconductors, with none in an oxide. It found no mode for one. Its harmonic values of the rest were 2.0% off on average and 9% at worst, and its changes between defects in one host were 8% off, with the right sign in 269 of the 270 that were over 3%. HSE06 was about 2% off, and PBEsol and RPBE 3 to 4% too low. Over both H and heavier atoms, 45 isotope shifts were 4.6% off. Most of the measured lines were read in abstracts, reviews and tables, and no mode in a gap of the host's bands was among them.", "known_error": "In 95 defects in oxides, nitrides and other crystals with wide gaps, a cell of about twice this size changed local modes by 0.5% on average and 2.6% at most, but for one that relaxed otherwise. A 2×2×2 k-mesh changed those of about 120 defects by 0.2% on average and 3% at most. Harder PAW files at 950 eV changed 115 defects' modes by 0.5% on average and 7% at most. Moving every atom changed three defects' by at most 0.2%. A mode near a band's edge can count as local in one cell and not in another, and one can be missed if it's weakly localised, above all in a gap, or if it lies mostly on a displaced neighbour. Under 1,000 cm⁻¹ HSE06's values, which come from its forces, are now and then rough. ", "definitions": "A local mode here lies outside the perfect crystal's phonon bands (over 1% above their top, or in a gap and 2.5% clear of them), and has at least 30% of its kinetic energy on the light atoms and their neighbours. The defect's other atoms may have modes of their own, which are given apart, and only where they were calculated and lie over 2% above the bands. The point group is that of the atoms within about 3 Å of the defect, to 0.05 Å. Modes that it makes degenerate are given as one, at their mean, since the cell's shape and its k-points can split them, and can lower the point group too. Wavenumbers are harmonic unless they're called anharmonic, and are for each element's commonest isotope. Whether a mode shows in infrared absorption or Raman scattering isn't calculated. A light atom's force constants and own wavenumbers are with every other atom held, along its three principal axes, and aren't lines of a spectrum. Its quartiles are those of the wavenumbers among which its kinetic energy along that axis is shared once all atoms move. Inside the host's bands these are rough, since they rest mostly on the perfect crystal's force constants, and are no sharp lines. A small v is a vacancy.", "structure_in_r²SCAN": {"shape": "One H lies between the sites, with 1 O at 0.97 Å. One F lies between the sites, with 3 Hf at 2.10 to 2.43 Å and 6 O at 2.24 to 2.57 Å. Those two atoms are 3.20 Å apart.", "point_group": "C1", "atoms_Å": {"H#1": "0.000 0.000 0.000", "F#2": "0.589 -2.564 -1.813", "O#3": "0.304 -0.789 -0.475", "Hf#4": "-0.639 -2.755 -0.120", "O#5": "1.145 -1.681 -3.806", "Hf#6": "-0.188 -0.567 -2.733", "Hf#7": "2.360 -0.033 -0.510", "Hf#8": "2.550 -3.070 -3.161", "O#9": "1.054 -3.860 0.241", "O#10": "1.561 -4.747 -2.506", "O#11": "-1.795 -1.637 -1.746", "O#12": "-1.358 -4.214 -1.523", "O#13": "1.095 1.490 0.163"}, "largest_force_left_eV/Å": 0.008}, "electrons_in_r²SCAN": {"net_spin_μB": 0, "least_gap_within_one_spin_at_the_k_point_eV": 4.66, "energies_of_other_net_spins_above_it_unrelaxed_eV": {"2 μB": 4.73}}, "top_of_the_host's_phonon_bands_in_r²SCAN": "820 cm⁻¹, from the force constants of a perfect cell of 144 sites. Those lack the long-range field of the longest longitudinal optical waves, which may lie higher, or in a gap. Without that field a gap among the optical bands can also close, and a mode in it then isn't listed.", "local_modes": [{"r²SCAN_wavenumber_cm⁻¹": 3598, "degeneracy": 1, "lies": "339% above the host's phonon bands", "motion": "It mainly stretches O#3–H#1.", "shares_of_its_kinetic_energy": {"H#1": 0.94, "O#3": 0.06}, "moves_for_a_longest_of_1": {"H#1": "-0.35 0.80 0.49", "O#3": "0.02 -0.05 -0.03"}, "changes_of_bonds_with_those_moves": {"H#1–O#3": 1.06, "H#1–Hf#7": 0.46}, "isotopes_in_r²SCAN": [{"change": "D in place of H at H#1", "wavenumber_cm⁻¹": 2616, "shift_cm⁻¹": -981.6, "ratio_of_H's_to_D's": 1.375}, {"change": "¹⁸O in place of ¹⁶O at O#3", "wavenumber_cm⁻¹": 3587, "shift_cm⁻¹": -11.2}], "anharmonic_in_r²SCAN": {"fundamental_cm⁻¹": 3405, "change_from_the_harmonic_%": -5.4, "first_overtone_cm⁻¹": 6610, "fundamental_with_D_cm⁻¹": 2516, "ratio_of_H's_to_D's": 1.354, "change_in_O#3–H#1_in_Å_and_energy_in_eV": ["-0.253 2.939", "-0.126 0.500", "0.000 0.000", "0.126 0.268", "0.253 0.813", "0.379 1.401", "0.506 1.936"], "notes": ["Of the terms that are left out, the neighbours' giving way to its mean pull would by itself lower it by roughly 2%."]}, "by_method_cm⁻¹": {"r²SCAN": 3598, "HSE06": 3670, "PBEsol": 3358, "RPBE": 3520}, "methods'_range_as_%_of_their_mean": 8.8}, {"r²SCAN_wavenumber_cm⁻¹": 915, "degeneracy": 1, "lies": "12% above the host's phonon bands", "motion": "H#1 moves across its bond to O#3: a bend, or wag.", "shares_of_its_kinetic_energy": {"H#1": 0.83, "O#3": 0.1}, "moves_for_a_longest_of_1": {"H#1": "-0.54 -0.58 0.61", "O#3": "0.04 0.07 -0.04"}, "changes_of_bonds_with_those_moves": {"H#1–Hf#7": 0.66}, "isotopes_in_r²SCAN": [{"change": "D in place of H at H#1", "no_value": "It then mixes with other modes, or no longer counts as local."}, {"change": "¹⁸O in place of ¹⁶O at O#3", "wavenumber_cm⁻¹": 910, "shift_cm⁻¹": -5.1}], "by_method_cm⁻¹": {"r²SCAN": 915, "HSE06": 947, "PBEsol": 892, "RPBE": 890}, "methods'_range_as_%_of_their_mean": 6.2}], "light_atoms_in_r²SCAN": [{"atom": "H#1", "neighbours_Å": {"O#3": 0.97, "Hf#7": 2.414}, "angle_between_them_°": 65, "nearest_N_O_or_F_that_it_faces": "O#13, at 1.86 Å from it and 2.50 Å from O#3, with an angle of 121° at the H", "principal_axes": [{"axis": "-0.35 0.80 0.49", "force_constant_eV/Å²": 45.3, "own_wavenumber_cm⁻¹": 3498, "quartiles_cm⁻¹": [3600, 3600, 3600]}, {"axis": "-0.53 -0.60 0.60", "force_constant_eV/Å²": 2.78, "own_wavenumber_cm⁻¹": 866, "quartiles_cm⁻¹": [910, 910, 910]}, {"axis": "0.78 -0.05 0.63", "force_constant_eV/Å²": 2.27, "own_wavenumber_cm⁻¹": 782, "quartiles_cm⁻¹": [780, 820, 820]}], "harmonic_zero_point_energy_saved_by_D_meV": 91}, {"atom": "F#2", "neighbours_Å": {"Hf#4": 2.101, "O#3": 2.241, "O#5": 2.249, "Hf#6": 2.333, "Hf#8": 2.432, "O#9": 2.473, "O#10": 2.488, "O#11": 2.559, "O#12": 2.569}, "principal_axes": [{"axis": "-0.45 -0.03 0.89", "force_constant_eV/Å²": 17.3, "own_wavenumber_cm⁻¹": 498, "quartiles_cm⁻¹": [340, 470, 620]}, {"axis": "-0.18 0.98 -0.06", "force_constant_eV/Å²": 10.2, "own_wavenumber_cm⁻¹": 382, "quartiles_cm⁻¹": [230, 330, 470]}, {"axis": "0.87 0.19 0.45", "force_constant_eV/Å²": 3.62, "own_wavenumber_cm⁻¹": 228, "quartiles_cm⁻¹": [110, 140, 240]}]}], "bonds_by_method_Å": {"H#1–O#3": {"r²SCAN": 0.97, "HSE06": 0.966, "PBEsol": 0.99, "RPBE": 0.976}, "H#1···O#13": {"r²SCAN": 1.856, "HSE06": 1.839, "PBEsol": 1.794, "RPBE": 1.881}, "F#2–Hf#4": {"r²SCAN": 2.101, "HSE06": 2.093, "PBEsol": 2.099, "RPBE": 2.119}}, "host_crystal": {"primitive_cell_Å": ["5.1136 0.0000 -0.0068", "0.0000 5.1816 0.0000", "-0.8647 0.0000 5.2237"], "supercell_matrices": {"96 sites": [[0, 0, -2], [2, 0, 1], [-1, -2, 0]]}}, "run_times": ["r²SCAN relaxation, force constants and local modes, in VASP, in the small cell (98 atoms): 3,504 s on 32 vCPUs (AMD EPYC).", "HSE06 relaxation and displacements, in VASP, in the small cell (98 atoms): 5,409 s on 32 vCPUs (AMD EPYC).", "PBEsol relaxation and displacements, in VASP, in the small cell (98 atoms): 827 s on 16 vCPUs (AMD EPYC).", "RPBE relaxation and displacements, in VASP, in the small cell (98 atoms): 1,494 s on 16 vCPUs (AMD EPYC).", "r²SCAN single point at another spin, in VASP, in the small cell (98 atoms): 189 s on 32 vCPUs (AMD EPYC)."]}